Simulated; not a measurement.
{"title": "Cl dissolved in Pd, between its sites and at its vacancies", "series": ["Cl in elemental metals, at vacancies", "Cl in elemental metals, between the sites", "Light impurities in Pd, at vacancies", "Light impurities in Pd, between the sites"], "method": "Plane-wave PAW DFT in VASP 6.6.1, in a neutral periodic cell of the ideal crystal, of fixed size, with no spin–orbit coupling. The supercells have no spin, though PBEsol tested the guest's main structures for a moment. The learned potentials PET-OMat-S 1.0 and PET-MAD-S 1.6 proposed structures and shaped the optimiser's steps, and give none of the values. r²SCAN relaxed them with quicker settings: a coarse 2×2×2 k-mesh, a smearing of 0.2 eV, a cutoff of 400 eV, and softer PAW datasets, some with fewer semicore shells. Those also gave the guest's force constants, by central differences with the host held still. Its final energies are single points at 500 eV, with the recommended or harder datasets, on a 5×5×5 mesh in the coarse mesh's density (Harris's energy), extrapolated from a smearing of 0.1 eV to none. For those each structure was given any symmetry that it had within 0.1 Å, and stretched to those datasets' lattice, which was relaxed at 800 eV. r²SCAN+rVV10, PBEsol and RPBE gave single points at those structures on the coarse mesh, stretched to each one's own lattice (for r²SCAN+rVV10 only to first order, by the pressure), and take r²SCAN's correction for the mesh and its force constants. Each relaxed its own gases and elements.", "search": "Each potential relaxed the guest from starts all over the crystal and within 2.8 Å of each vacancy, and shook the lowest forms. r²SCAN screened the unlike low ones by single points, and relaxed the likeliest. A lower form can be missed, and the guest meets no other defect or guest. Twenty random cases were searched again, harder and from another seed but with the same potentials. They gave no lower interstitial, and one trap that was 0.04 eV lower. ", "definitions": "A solution energy is that of putting one guest atom in the crystal, in the lowest form found, and is positive where that costs energy. It's static unless it has the zero-point energies, of the guest and the gas alone. At a vacancy the guest may take the empty site or lie beside it, and the removed atom joins the host. A binding energy is that gained when an interstitial guest meets a vacancy that is already there. A solubility is the guests per host atom in equilibrium with 1 bar of each named gas, for an ideal gas and guests that don't meet. Above about −2 it only says how far the guest's activity must fall for the solution to be dilute, and any compound that the guest forms with the host would cap it. Values at a temperature count the guest's own harmonic vibrations and its equivalent places, but not the host's vibrations, expansion, melting or changes of phase, which can be worth a decade or two. A relaxation volume is the defect's swelling of the crystal at a fixed shape: the rise in the cell's pressure times its volume, over the bulk modulus for an even scaling of the perfect crystal. A free crystal's can differ much where the crystal is anisotropic or its atoms shift under pressure, and a small one even in sign. The strain energy is roughly what the even swelling would release, and hasn't been taken off.", "known_errors": "We found no sound measurement for this sort of guest and host, so these values are unchecked. In tests, a still finer mesh moved solution and binding energies by up to 0.07 eV (6%) in eight cases, harder datasets at 600 eV by up to 0.04 eV (1%) in six, and a self-consistent density moved five solution energies by up to 0.03 eV (1%). Seventeen metals' vacancies were within 3% of a second program's. The fine mesh's own correction can be 0.6 eV (20 to 60%), so the other methods, which borrow it, aren't wholly independent. The cell's size wasn't tested. Relaxation volumes come from the coarse mesh, and were up to 12% off for five interstitials, and probably about 20% for copper's vacancy, though one doubtful test gave 50%.", "doubts": ["With spin, r²SCAN makes this crystal ferromagnetic, though PBEsol doesn't. These runs leave that out."], "host": {"name": "Pd", "structure": "face-centred cubic", "space_group": "Fm-3m (225)", "r²SCAN lattice constants, Å": [3.915, 3.915, 3.915], "r²SCAN bulk modulus, under a uniform stretch with no relaxation, GPa": 184, "supercell": "108 sites, about 12 Å or more from their images"}, "forms": {"as an interstitial": {"solution energy, eV": {"from Cl₂ gas": {"static": {"r²SCAN": 3.09, "r²SCAN+rVV10": 3.03, "PBEsol": 3.32, "RPBE": 3.36}, "with zero-point energies": {"r²SCAN": 3.14, "r²SCAN+rVV10": 3.07, "PBEsol": 3.36, "RPBE": 3.41}}, "from HCl, leaving H₂": {"static": {"r²SCAN": 4.07, "r²SCAN+rVV10": 3.99, "PBEsol": 4.26, "RPBE": 4.27}, "with zero-point energies": {"r²SCAN": 4.08, "r²SCAN+rVV10": 4.0, "PBEsol": 4.27, "RPBE": 4.29}}}, "agreement": "r²SCAN, r²SCAN+rVV10, PBEsol and RPBE put the static solution energy from Cl₂ gas from 3.03 to 3.36 eV, a spread of 11% of r²SCAN's value.", "log₁₀ of the solubility in this form": {"under Cl₂": {"100 °C": {"r²SCAN": -47.1, "r²SCAN+rVV10": -46.2, "PBEsol": -50.2, "RPBE": -50.8}, "400 °C": {"r²SCAN": -28.3, "r²SCAN+rVV10": -27.8, "PBEsol": -30.0, "RPBE": -30.3}, "800 °C": {"r²SCAN": -19.5, "r²SCAN+rVV10": -19.2, "PBEsol": -20.6, "RPBE": -20.8}}, "under HCl and H₂": {"100 °C": {"r²SCAN": -60.4, "r²SCAN+rVV10": -59.4, "PBEsol": -63.0, "RPBE": -63.3}, "400 °C": {"r²SCAN": -35.9, "r²SCAN+rVV10": -35.3, "PBEsol": -37.3, "RPBE": -37.4}, "800 °C": {"r²SCAN": -24.4, "r²SCAN+rVV10": -24.0, "PBEsol": -25.3, "RPBE": -25.4}}}, "r²SCAN's lowest form": {"form": "The guest lies 1.96 Å from the nearest site, which is one of Pd.", "guest's nearest atoms' distances, Å": {"Pd": [2.22, 2.22, 2.22, 2.22, 2.22, 2.22]}, "guest's Bader charge, e": -0.27, "guest's Bader volume, Å³": 11.4, "quanta of the guest's vibrations, meV": [40, 40, 40], "relaxation volume, Å³": 23.2, "strain energy of the fixed cell, eV": 0.19, "atoms around the guest (x y z from it, Å)": "Pd 0.00 0.00 -2.22; Pd 0.00 0.00 2.22; Pd -2.22 0.00 0.00; Pd 2.22 0.00 0.00; Pd 0.00 -2.22 0.00; Pd 0.00 2.22 0.00; Pd -1.98 -1.98 -1.98; Pd -1.98 1.98 -1.98; Pd 1.98 -1.98 -1.98; Pd 1.98 1.98 -1.98; Pd -1.98 -1.98 1.98; Pd -1.98 1.98 1.98; Pd 1.98 -1.98 1.98; Pd 1.98 1.98 1.98"}}, "at a vacancy": {"lone vacancy's formation energy, eV": {"r²SCAN": 1.2, "r²SCAN+rVV10": 1.35, "PBEsol": 1.44, "RPBE": 1.02}, "solution energy, with the making of the vacancy, eV": {"from Cl₂ gas": {"static": {"r²SCAN": 1.21, "r²SCAN+rVV10": 1.1, "PBEsol": 1.35, "RPBE": 1.57}, "with zero-point energies": {"r²SCAN": 1.21, "r²SCAN+rVV10": 1.1, "PBEsol": 1.36, "RPBE": 1.57}}, "from HCl, leaving H₂": {"static": {"r²SCAN": 2.19, "r²SCAN+rVV10": 2.06, "PBEsol": 2.29, "RPBE": 2.48}, "with zero-point energies": {"r²SCAN": 2.16, "r²SCAN+rVV10": 2.04, "PBEsol": 2.26, "RPBE": 2.45}}}, "binding energy, eV": {"static": {"r²SCAN": 3.08, "r²SCAN+rVV10": 3.28, "PBEsol": 3.4, "RPBE": 2.82}, "with zero-point energies": {"r²SCAN": 3.12, "r²SCAN+rVV10": 3.32, "PBEsol": 3.44, "RPBE": 2.86}}, "agreement": "r²SCAN, r²SCAN+rVV10, PBEsol and RPBE put the static binding energy from 2.82 to 3.40 eV, a spread of 19% of r²SCAN's value.", "log₁₀ of the vacancies per host atom that would trap half of the guests": {"100 °C": {"r²SCAN": -43.8, "r²SCAN+rVV10": -46.5, "PBEsol": -48.2, "RPBE": -40.3}, "400 °C": {"r²SCAN": -25.2, "r²SCAN+rVV10": -26.7, "PBEsol": -27.6, "RPBE": -23.3}, "800 °C": {"r²SCAN": -16.6, "r²SCAN+rVV10": -17.5, "PBEsol": -18.1, "RPBE": -15.4}}, "log₁₀ of the solubility in this form, with vacancies in equilibrium": {"under Cl₂": {"100 °C": {"r²SCAN": -19.5, "r²SCAN+rVV10": -18.0, "PBEsol": -21.5, "RPBE": -24.4}, "400 °C": {"r²SCAN": -12.1, "r²SCAN+rVV10": -11.2, "PBEsol": -13.1, "RPBE": -14.7}, "800 °C": {"r²SCAN": -8.5, "r²SCAN+rVV10": -8.0, "PBEsol": -9.2, "RPBE": -10.2}}, "under HCl and H₂": {"100 °C": {"r²SCAN": -32.8, "r²SCAN+rVV10": -31.2, "PBEsol": -34.2, "RPBE": -36.8}, "400 °C": {"r²SCAN": -19.6, "r²SCAN+rVV10": -18.7, "PBEsol": -20.4, "RPBE": -21.8}, "800 °C": {"r²SCAN": -13.4, "r²SCAN+rVV10": -12.8, "PBEsol": -13.9, "RPBE": -14.8}}}, "in r²SCAN": {"form": "The guest is on a site of Pd, 0.45 Å from its centre.", "guest's nearest atoms' distances, Å": {"Pd": [2.48, 2.48, 2.61, 2.7, 2.7, 2.83, 2.83, 2.97, 2.97, 3.04, 3.16, 3.16]}, "guest's Bader charge, e": -0.37, "guest's Bader volume, Å³": 15.4, "quanta of the guest's vibrations, meV": [11, 12, 20], "relaxation volume, Å³": 4.3, "strain energy of the fixed cell, eV": 0.01, "atoms around the guest (x y z from it, Å)": "Pd -1.85 -1.64 -0.18; Pd 0.18 -1.64 1.85; Pd -1.82 0.39 1.82; Pd 2.16 -1.61 -0.17; Pd 0.17 -1.61 -2.16; Pd -1.81 0.39 -2.14; Pd 2.14 0.39 1.81; Pd -1.80 2.36 -0.17; Pd 0.17 2.36 1.80; Pd 2.13 0.38 -2.13; Pd 2.12 2.34 -0.17; Pd 0.17 2.34 -2.12"}}}, "run_times": ["a perfect crystal, relaxed in r²SCAN in VASP, 3 runs (1 atoms): 55 to 82 s each on 32 vCPUs (AMD EPYC).", "a perfect crystal, relaxed in PBEsol in VASP, 2 runs (1 atoms): 44 to 87 s each on 32 vCPUs (AMD EPYC).", "a perfect crystal, relaxed in RPBE in VASP, 2 runs (1 atoms): 51 to 67 s each on 32 vCPUs (AMD EPYC).", "a perfect crystal, relaxed in r²SCAN+rVV10 in VASP, 2 runs (1 atoms): 38 to 64 s each on 32 vCPUs (AMD EPYC).", "a reference gas, relaxed in r²SCAN in VASP, with its vibrations, 3 runs (2 atoms): 197 to 272 s each on 16 vCPUs (AMD EPYC).", "a reference gas, relaxed in PBEsol in VASP, with its vibrations, 3 runs (2 atoms): 118 to 195 s each on 16 vCPUs (AMD EPYC).", "a reference gas, relaxed in RPBE in VASP, with its vibrations, 3 runs (2 atoms): 90 to 118 s each on 16 vCPUs (AMD EPYC).", "a reference gas, relaxed in r²SCAN+rVV10 in VASP, with its vibrations, 3 runs (2 atoms): 550 to 918 s each on 16 vCPUs (AMD EPYC).", "single points in r²SCAN and r²SCAN+rVV10 in VASP, with Bader charges by critic2, and r²SCAN's levels on the fine mesh, 5 runs (107 to 109 atoms): 2,542 to 6,124 s each on 32 vCPUs (AMD EPYC, Intel Xeon).", "a PBEsol single point in VASP, on the coarse mesh, 5 runs (107 to 109 atoms): 579 to 990 s each on 16 vCPUs (AMD EPYC, Intel Xeon).", "a RPBE single point in VASP, on the coarse mesh, 5 runs (107 to 109 atoms): 672 to 1,058 s each on 16 vCPUs (AMD EPYC, Intel Xeon).", "a search for forms and paths with the learned potential PET-OMat-S 1.0, which only proposes structures (109 atoms): 314 s on 8 vCPUs (Intel Xeon).", "a search for forms and paths with the learned potential PET-MAD-S 1.6, which only proposes structures (109 atoms): 705 s on 8 vCPUs (Intel Xeon).", "the choice of the next runs, with any further paths from the learned potential PET-OMat-S 1.0, 3 runs: 2 to 3 s each on 4 vCPUs (AMD EPYC).", "a r²SCAN single point in VASP, to screen a proposed structure, 6 runs (108 to 109 atoms): 1,112 to 1,559 s each on 16 vCPUs (AMD EPYC, Intel Xeon).", "a r²SCAN relaxation in VASP, with the guest's force constants, 3 runs (108 to 109 atoms): 3,264 to 3,732 s each on 32 vCPUs (AMD EPYC).", "a r²SCAN search for a saddle in VASP, with the guest's force constants and a descent to its ends (109 atoms): 5,302 s on 32 vCPUs (AMD EPYC).", "PBEsol single points in VASP, with and without spin, 3 runs (108 to 109 atoms): 2,301 to 2,886 s each on 16 vCPUs (AMD EPYC, Intel Xeon).", "a search for single sites' forms with the learned potential PET-MAD-S 1.6, which only proposes structures (107 atoms): 170 s on 4 vCPUs (AMD EPYC).", "a search for single sites' forms with the learned potential PET-OMat-S 1.0, which only proposes structures (107 atoms): 77 s on 4 vCPUs (AMD EPYC).", "a r²SCAN relaxation in VASP (107 atoms): 1,907 s on 32 vCPUs (AMD EPYC).", "a search for the guest's forms at a vacancy with the learned potential PET-OMat-S 1.0, which only proposes structures (108 atoms): 59 s on 8 vCPUs (Intel Xeon).", "a search for the guest's forms at a vacancy with the learned potential PET-MAD-S 1.6, which only proposes structures (108 atoms): 181 s on 8 vCPUs (Intel Xeon)."]}